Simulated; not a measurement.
{"property": "energy of a planar fault", "host": "BAs", "host_structure": "zinc-blende", "fault": "antiphase boundary on (1 1 0)", "condition": "2×10²⁰ free holes per cm³", "series": ["The antiphase boundary on (1 1 0) in zinc-blende BAs, by free carriers"], "definition": "The energy is the excess over the perfect crystal, for each unit of the fault's area. The two elements change places across the boundary, so that as built like atoms bond, as many of each. As it relaxed, its two sides moved 0.2 Å sideways from the ideal structure's. The carriers have a uniform background of opposite charge in place of dopants, in the neutral crystal's lattice. The smearing weakens their binding, and a deep level can draw only on the carriers of this short cell.", "method": "r²SCAN, with plane waves and PAW, in a periodic cell of 72 atoms with no vacuum, and two boundaries in its 61 Å. Its structure was searched for in the unstrained neutral crystal. The learned potential PET-MAD relaxed 4 shaken starts, and 4 in cells doubled in the plane. r²SCAN relaxed the ideal structure, the potential's lowest and a shake of the best, with the atoms and the cell's third vector free. No atom was added or removed. The best was then shaken and relaxed again with the free carriers, so a quite different form that this favours would be missed. The plane waves faded out smoothly about a cutoff of 390 eV, with Gaussian smearing of 0.1 eV, and energies are taken to zero width. It was relaxed on 15×11×1 k-points, and its energy is on 30×21×2. The DFT code's search for lower electronic states ran on each final structure, and included magnetic ones. HSE06, PBEsol and LDA repeated it as single points on r²SCAN's structures, at 300, 300 and 300 eV. The structures were scaled by 0.997 for PBEsol and 0.989 for LDA, which brings the pure host to that functional's own volume. HSE06 took the coarser mesh, and its energies add r²SCAN's change from that to the finer one. There is no spin–orbit coupling, and no vibration or temperature. Neighbours are listed out to 2.53 Å, or to 1.22 times the nearest one's distance if that is more.", "known_errors": "Boundaries of this sort haven't been checked against measurements. Cells half as long again moved 14 faults' energies by 1.2 mJ/m² (0.5%) on average, and at most by 9 (2.5%). A search with about three times the starts changed none of 19 boundaries drawn at random. The effect of strain or of carriers hasn't been checked against measurements.", "fault_energy_mJ_per_m2": {"r2SCAN": 311, "HSE06": 329, "PBEsol": 281, "LDA": 298}, "agreement": "The methods agree on the sign. They span 48, or 16% of their mean size.", "at_the_fault_r2SCAN": {"energy_for_each_cell_of_the_plane_meV": 314.7, "area_of_that_cell_ang2": 16.19, "on_the_coarser_mesh_mJ_per_m2": 311, "expansion_along_the_normal_ang": 0.005, "nearest_inequivalent_atoms": [{"element": "As", "height_ang": -4.24, "neighbours_ang": "2 B at 2.067, 2 B at 2.073", "bader_charge_e": -0.21}, {"element": "B", "height_ang": -4.22, "neighbours_ang": "2 As at 2.073, 2 As at 2.079", "bader_charge_e": 0.21}, {"element": "B", "height_ang": -2.56, "neighbours_ang": "1 As at 2.052, 1 As at 2.067, 2 As at 2.072", "bader_charge_e": 0.22}, {"element": "As", "height_ang": -2.51, "neighbours_ang": "2 B at 2.072, 1 B at 2.080, 1 B at 2.116", "bader_charge_e": -0.22}, {"element": "As", "height_ang": -0.93, "neighbours_ang": "1 B at 2.052, 2 B at 2.073, 1 As at 2.409", "bader_charge_e": -0.22}, {"element": "B", "height_ang": -0.74, "neighbours_ang": "1 B at 1.733, 2 As at 2.073, 1 As at 2.116", "bader_charge_e": 0.24}]}, "perfect_crystal_r2SCAN": {"space_group": "F-43m (216)", "unstrained_cell_to_which_the_indices_refer": {"a_ang": 4.785, "b_ang": 4.785, "c_ang": 4.785, "alpha": 90.0, "beta": 90.0, "gamma": 90.0}, "bulk_modulus_at_fixed_shape_and_sites_GPa": 141, "unstrained_gap_eV": 1.38, "atoms": [{"element": "B", "neighbours_ang": "4 As at 2.072", "bader_charge_e": 0.21}, {"element": "As", "neighbours_ang": "4 B at 2.072", "bader_charge_e": -0.21}]}, "structure_r2SCAN": {"space_group": "Pnnm (58)", "cell_ang": [[3.383, 0.0, 0.0], [0.0, 4.785, 0.0], [0.0, 0.0, 60.907]], "atoms_ang": ["B 1.691 2.284 0.843", "As -0.001 3.481 0.842", "B -0.001 -0.108 2.534", "As 1.691 1.088 2.535", "B 1.691 2.285 4.227", "As -0.001 3.481 4.225", "B -0.001 -0.108 5.916", "As 1.691 1.088 5.919", "B 1.691 2.284 7.612", "As -0.001 3.480 7.606", "B -0.001 -0.109 9.295", "As 1.691 1.087 9.306", "B 1.691 2.281 11.006", "As -0.001 3.478 10.980", "B -0.001 -0.106 12.663", "As 1.691 1.089 12.711", "B 1.691 2.246 14.483", "As -0.001 3.428 14.290", "As -0.001 0.166 16.157", "B 1.691 1.348 15.965", "As 1.691 2.505 17.737", "B -0.001 3.700 17.785", "As -0.001 0.116 19.468", "B 1.691 1.313 19.442", "As 1.691 2.507 21.142", "B -0.001 3.703 21.153", "As -0.001 0.114 22.842", "B 1.691 1.310 22.835", "As 1.691 2.506 24.529", "B -0.001 3.702 24.531", "As -0.001 0.113 26.223", "B 1.691 1.309 26.221", "As 1.691 2.506 27.913", "B -0.001 3.702 27.914", "As -0.001 0.113 29.605", "B 1.691 1.310 29.604", "As 1.691 2.506 31.296", "B -0.001 3.702 31.297", "As -0.001 0.113 32.988", "B 1.691 1.310 32.988", "As 1.691 2.506 34.679", "B -0.001 3.702 34.681", "As -0.001 0.114 36.372", "B 1.691 1.310 36.370", "As 1.691 2.506 38.060", "B -0.001 3.702 38.066", "As -0.001 0.115 39.759", "B 1.691 1.310 39.749", "As 1.691 2.508 41.434", "B -0.001 3.705 41.459", "As -0.001 0.113 43.164", "B 1.691 1.307 43.116", "As 1.691 2.558 44.744", "B -0.001 3.740 44.936", "B -0.001 -0.146 46.419", "As 1.691 1.036 46.611", "B 1.691 2.287 48.238", "As -0.001 3.481 48.191", "B -0.001 -0.111 49.895", "As 1.691 1.086 49.921", "B 1.691 2.284 51.606", "As -0.001 3.479 51.596", "B -0.001 -0.108 53.289", "As 1.691 1.088 53.295", "B 1.691 2.284 54.985", "As -0.001 3.480 54.983", "B -0.001 -0.108 56.674", "As 1.691 1.088 56.676", "B 1.691 2.284 58.367", "As -0.001 3.480 58.366", "B -0.001 -0.108 60.058", "As 1.691 1.088 60.059"]}, "notes_on_the_results": {"doubts": ["In HSE06 the DFT code warned of excitonic_instability. That is a numerical caution on a cell with little or no gap, and not a finding."]}, "run_times": ["r²SCAN relaxation of the perfect crystal, in the DFT code (2 atoms): 7 s on 8 vCPUs (AMD EPYC).", "a search of a boundary's structures on the learned potential PET-MAD (72 atoms): 63 s on 16 vCPUs (AMD EPYC).", "r²SCAN relaxation of a fault, with single points of it and of the perfect crystal, in the DFT code (72 atoms): 1,668 s on 16 vCPUs (AMD EPYC 9755).", "r²SCAN relaxation of a fault under its strain or carriers, with single points of it and of the perfect crystal, in the DFT code, in which at least one calculation stopped for want of memory (72 atoms): 3,351 s on 16 vCPUs (AMD EPYC).", "HSE06 single points on r²SCAN's structures, in the DFT code (72 atoms): 2,251 s on 32 vCPUs (Intel Xeon).", "PBEsol search for the perfect crystal's volume, in the DFT code (2 atoms): 7 s on 8 vCPUs (AMD EPYC).", "PBEsol single points on r²SCAN's structures, in the DFT code (72 atoms): 154 s on 32 vCPUs (Intel Xeon).", "PBEsol single points on r²SCAN's structures, in the DFT code (72 atoms): 236 s on 16 vCPUs (Intel Xeon).", "LDA search for the perfect crystal's volume, in the DFT code (2 atoms): 5 s on 8 vCPUs (Intel Xeon).", "LDA single points on r²SCAN's structures, in the DFT code (72 atoms): 180 s on 32 vCPUs (Intel Xeon).", "LDA single points on r²SCAN's structures, in the DFT code (72 atoms): 208 s on 16 vCPUs (AMD EPYC)."]}